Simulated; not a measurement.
{"property": "cleavage with guests", "host": "NiAl", "host_structure": "B2", "plane": "(1 1 0)", "guest": "Zr on Ni sites", "coverage": "2.16 per nm², which is 1 in 4 of the plane's own cells", "series": ["The cleavage of B2 NiAl on (1 1 0), with guests on Ni sites, 1 in 4 cells", "The cleavage of B2 NiAl on (1 1 0), with Zr on Ni sites"], "definition": "The guests lie in an ordered sheet at the cut. The work of separation is the energy to part the crystal at a cut, per unit area, and so is the sum of the two new faces' energies. The rigid one moves the two sides apart with no atom relaxed, and the traction is its slope with the opening. The relaxed work's change for each guest is the guest's energy on the new face less that in the crystal, which is the segregation energy in Rice and Wang's theory of embrittlement. A negative one weakens the crystal. The number of guests is fixed, as in a fast fracture, and every cell is neutral. The relaxed work takes them from their lowest form in the crystal to their lowest on a face, and the rigid one parts the crystal as it has relaxed around them. The rigid values are those of one cut. The cut one layer further along, or one that leaves the guests on the other half, can be weaker. Other defects of the same atoms in the crystal, such as an interstitial guest beside a vacancy, weren't searched, and may be lower. The z axis is the plane's normal, so a slab's upper face is (1 1 0).", "method": "r²SCAN in VASP 6.6.1 (a patched build), on 56 sites that are 14.2 Å thick, in a cell of 7.01 × 7.01 Å at 71°, with about 12.5 Å of vacuum once they're apart. The learned potential PET-MAD ranked the plane's cuts, of which r²SCAN's lowest was taken, and searched the clean faces for a reconstruction in this cell. It then relaxed the guest from the faces' outermost Ni sites, and from each sort of Ni site in the crystal, in 22 relaxations. r²SCAN relaxed the lowest forms, and every value and structure here is DFT's. In the crystal the plane's lattice and the cell's lean were held, and its height relaxed on the coarser mesh, so the traction at no opening isn't quite zero. Moments were tried with the guest in the crystal and on a face. In the guest's relaxations, the host's own atoms were given moments only on a face whose clean form has some. Proposed forms in which a layer peels off were left out, since in a metastable crystal they begin another phase. So were clean faces on which the search's heat or hard shakes had put an atom on another element's site, or sunk one metal below another, which takes diffusion. The slab's middle, with 8 of its atoms, was held as in the crystal. The rest was relaxed on 15 k-points, and the energy is on 36 k-points, with Methfessel–Paxton smearing of 0.2 eV and, where its faces differ, a dipole correction. A relaxation had that only if the slab has a gap and its two vacuum levels differ by over 1 eV. The closed cell has the same points in the plane, and its cut was opened by lengthening its third vector, with fewer points along that as it opens, which can move the curve's tail by up to 3% of the work. All values are from plane waves to 600 eV and the PAW datasets Ni_sv_GW, Al and Zr_sv_GW. Stresses were corrected for the basis's Pulay stress. Moments, parallel on each face, were tried on any d elements among the atoms that lose bonds. A magnetic state is given if it's over 4 meV lower, so where moments are just setting in, a traction can be too high by a few per cent of the peak. PBEsol, RPBE and r²SCAN+rVV10 repeated the key energies, and the traction at r²SCAN's peak, as single points on its structures, strained to their own lattices, but for r²SCAN+rVV10, which is on r²SCAN's. The other functionals had the starting moments of r²SCAN's magnetic states, and tried no others. Bader's charges are from critic2. Neighbours are listed out to 3.02 Å, or to 1.22 times the nearest one's distance if that is more, and gaps are those on the k-mesh. There is no spin–orbit coupling, zero-point motion or temperature.", "known_errors": "Values of this sort haven't been checked against measurements. In a few tests, a finer k-mesh, a thicker slab or single points in a second code, our DFT code, moved a guest's change in the relaxed work by about 0.01 eV, or under 1% of its cell's work. A harder search of 9 random cases moved none by over 0.01 eV. Those forms are included, but a face, or a guest on a site, may have a lower one too. The changes in the rigid work and the traction depend far more on the guest's form, and on how it lies to the cut: with N in AlN, two equally low forms give the first as 0.0 and −1.0 eV. ", "change_in_the_relaxed_work_eV_per_guest": {"r2SCAN": -2.15, "PBEsol": -1.89, "RPBE": -1.71, "r2SCAN+rVV10": -2.16}, "agreement_on_that_change": "The methods agree on the sign. They span 0.45 eV, or 23% of their mean size.", "change_in_the_relaxed_work_percent": {"r2SCAN": -20.9, "PBEsol": -18.0, "RPBE": -19.7, "r2SCAN+rVV10": -18.5}, "change_in_the_rigid_work_eV_per_guest": {"r2SCAN": -1.09, "PBEsol": -0.95, "RPBE": -0.88, "r2SCAN+rVV10": -1.1}, "change_in_the_peak_traction_percent": {"r2SCAN": -8.5, "PBEsol": -8.2, "RPBE": -8.1, "r2SCAN+rVV10": -8.0}, "agreement_on_the_traction's_change": "The methods agree on the sign. They span 0.5 percentage points, or 6% of their mean size.", "relaxed_work_of_separation_J_per_m2": {"with_guests": {"r2SCAN": 2.81, "PBEsol": 2.97, "RPBE": 2.31, "r2SCAN+rVV10": 3.29}, "clean": {"r2SCAN": 3.55, "PBEsol": 3.62, "RPBE": 2.88, "r2SCAN+rVV10": 4.03}}, "peak_traction_GPa": {"with_guests": {"r2SCAN": 25.6, "PBEsol": 24.8, "RPBE": 21.0, "r2SCAN+rVV10": 26.7}, "clean": {"r2SCAN": 28.0, "PBEsol": 27.0, "RPBE": 22.9, "r2SCAN+rVV10": 29.0}}, "cut": {"bonds_broken_in_the_cell": "16 Ni–Al of 2.48 Å, 8 Ni–Ni of 2.86 Å, 8 Al–Al of 2.86 Å", "outermost_atoms": "4 Ni + 4 Al on both faces", "gap_between_its_atomic_planes_ang": 2.02}, "perfect_crystal_r2SCAN": {"space_group": "Pm-3m (221)", "conventional_cell_to_which_the_indices_refer": {"a_ang": 2.86}, "atoms": [{"element": "Ni", "neighbours_ang": "8 Al at 2.477, 6 Ni at 2.860", "bader_charge_e": -1.86}, {"element": "Al", "neighbours_ang": "8 Ni at 2.477, 6 Al at 2.860", "bader_charge_e": 1.86}]}, "guest_in_the_crystal_r2SCAN": {"distance_from_the_cut's_middle_ang": 1.04, "neighbours_ang": "2 Ni at 2.683, 4 Al at 2.684, 4 Al at 2.714, 4 Ni at 2.868", "bader_charge_e": 0.92, "expansion_along_the_normal_ang": 0.21, "starts_on_the_coarser_mesh": [{"start": "one of the search's", "ended": "as the one given"}, {"start": "one of the search's", "energy_eV": 0.0}], "structure": {"cell_ang": [[5.721, -4.045, 0.0], [5.721, 4.045, 0.0], [0.0, -2.023, 14.37]], "atoms_ang": ["Ni 0.000 2.008 1.025", "Al -1.505 0.004 1.232", "Ni 0.000 4.050 3.073", "Al -1.427 2.030 3.113", "Ni 0.000 6.079 5.142", "Al -1.414 4.043 5.146", "Ni 0.000 8.080 7.175", "Al -1.438 6.070 7.161", "Ni 0.000 10.109 9.244", "Al -1.432 8.101 9.206", "Ni 0.000 12.150 11.292", "Al -1.425 10.113 11.247", "Al -1.511 11.940 13.342", "Ni 2.862 2.026 1.045", "Al 1.505 0.004 1.232", "Ni 2.837 4.044 3.157", "Al 1.427 2.030 3.113", "Ni 2.866 6.064 5.152", "Al 1.414 4.043 5.146", "Ni 2.866 8.094 7.165", "Al 1.438 6.070 7.161", "Ni 2.837 10.114 9.160", "Al 1.432 8.101 9.206", "Ni 2.862 12.133 11.272", "Al 1.425 10.113 11.247", "Ni 2.683 14.158 13.344", "Al 1.511 11.940 13.342", "Ni 5.721 2.042 1.023", "Al 4.296 0.000 1.070", "Ni 5.721 4.036 3.167", "Al 4.288 2.013 3.111", "Ni 5.721 6.051 5.155", "Al 4.283 4.043 5.156", "Ni 5.721 8.108 7.163", "Al 4.307 6.071 7.172", "Ni 5.721 10.123 9.150", "Al 4.294 8.083 9.204", "Ni 5.721 12.116 11.294", "Al 4.216 10.110 11.085", "Ni 5.721 14.158 13.344", "Al 4.210 12.331 13.345", "Ni 8.580 2.026 1.045", "Al 7.146 0.000 1.070", "Ni 8.605 4.044 3.157", "Al 7.153 2.013 3.111", "Ni 8.576 6.064 5.152", "Al 7.159 4.043 5.156", "Ni 8.576 8.094 7.165", "Al 7.135 6.071 7.172", "Ni 8.605 10.114 9.160", "Al 7.148 8.083 9.204", "Ni 8.580 12.133 11.272", "Al 7.226 10.110 11.085", "Ni 8.759 14.158 13.344", "Al 7.232 12.331 13.345", "Zr 0.000 14.158 13.344"]}}, "guest_on_a_face_r2SCAN": {"face": "upper", "height_over_the_host's_outermost_atom_ang": 0.56, "neighbours_ang": "4 Al at 2.742, 2 Ni at 2.760, 2 Al at 2.971, 2 Ni at 3.309", "bader_charge_e": 0.91, "work_function_eV": {"upper_face": 3.98, "lower_face": 4.83}, "starts_on_the_coarser_mesh": [{"start": "one of the search's", "ended": "as the one given"}], "structure": {"cell_ang": [[5.721, -4.045, 0.0], [5.721, 4.045, 0.0], [0.0, 0.0, 24.6]], "atoms_ang": ["Ni 0.000 2.023 6.358", "Al -1.429 0.000 6.172", "Ni 0.000 4.049 8.296", "Al -1.429 2.023 8.261", "Ni 0.000 6.068 10.273", "Al -1.430 4.045 10.300", "Ni 0.000 8.091 12.318", "Al -1.430 6.068 12.318", "Ni 0.000 10.113 14.385", "Al -1.420 8.097 14.339", "Ni 0.000 12.118 16.407", "Al -1.461 10.113 16.369", "Al -1.528 11.953 18.447", "Ni 2.858 2.023 6.353", "Al 1.428 0.000 6.172", "Ni 2.860 4.045 8.295", "Al 1.429 2.023 8.261", "Ni 2.858 6.068 10.275", "Al 1.430 4.045 10.300", "Ni 2.860 8.091 12.318", "Al 1.430 6.068 12.318", "Ni 2.888 10.113 14.353", "Al 1.420 8.097 14.339", "Ni 2.860 12.136 16.309", "Al 1.460 10.113 16.369", "Ni 2.673 14.158 18.325", "Al 1.528 11.953 18.447", "Ni 5.721 2.023 6.351", "Al 4.292 0.000 6.172", "Ni 5.721 4.042 8.296", "Al 4.290 2.023 8.257", "Ni 5.721 6.068 10.278", "Al 4.291 4.046 10.300", "Ni 5.721 8.091 12.318", "Al 4.290 6.068 12.318", "Ni 5.721 10.113 14.335", "Al 4.300 8.084 14.339", "Ni 5.721 12.154 16.407", "Al 4.339 10.113 16.382", "Ni 5.721 14.158 18.291", "Al 4.193 12.319 18.447", "Ni 8.583 2.023 6.353", "Al 7.149 0.000 6.172", "Ni 8.581 4.045 8.295", "Al 7.152 2.023 8.257", "Ni 8.583 6.068 10.275", "Al 7.150 4.046 10.300", "Ni 8.581 8.091 12.318", "Al 7.151 6.068 12.318", "Ni 8.554 10.113 14.353", "Al 7.141 8.084 14.339", "Ni 8.581 12.136 16.309", "Al 7.103 10.113 16.382", "Ni 8.768 14.158 18.325", "Al 7.248 12.319 18.447", "Zr 0.000 14.158 19.012"]}}, "clean_slab_r2SCAN": {"work_function_eV": 4.87, "largest_move_from_the_crystal's_sites_ang": 0.11}, "rigid_opening_with_guests_r2SCAN": {"columns": ["opening_ang", "energy_J_per_m2", "traction_GPa"], "rows": ["0 | 0.0 | -0.34", "0.25 | 0.292 | 19.9", "0.45 | 0.754 | 25.2", "0.53 | 0.958 | 25.6", "0.65 | 1.264 | 24.9", "0.9 | 1.843 | 21.1", "1.4 | 2.633 | 11.2", "2.2 | 3.131 | 3.37", "apart | 3.368 | –"]}, "rigid_opening_clean_r2SCAN": {"columns": ["opening_ang", "energy_J_per_m2", "traction_GPa"], "rows": ["0 | 0.0 | 0.17", "0.25 | 0.322 | 21.9", "0.45 | 0.831 | 27.7", "0.52 | 1.025 | 28.0", "0.65 | 1.386 | 27.3", "0.9 | 2.027 | 23.4", "1.4 | 2.935 | 13.7", "2.2 | 3.5 | 3.41", "apart | 3.744 | –"]}, "run_times": ["r²SCAN relaxation of the crystal, in VASP (2 atoms): 230 s on 16 vCPUs (AMD EPYC).", "a search of cuts and their faces on the learned potential PET-MAD (14 atoms): 77 s on 16 vCPUs (AMD EPYC).", "r²SCAN relaxation of a slab, in VASP (14 atoms): 1,736 s on 16 vCPUs (AMD EPYC).", "r²SCAN trial of moments, in VASP (14 atoms): 523 s on 16 vCPUs (AMD EPYC).", "r²SCAN relaxation of a slab, from a shake, in VASP (14 atoms): 1,610 s on 16 vCPUs (AMD EPYC).", "a search of faces in a wider cell on the learned potential PET-MAD (56 atoms): 253 s on 16 vCPUs (Intel Xeon).", "r²SCAN relaxation of a slab, in VASP, 3 runs (56 atoms): 1,291 to 3,708 s each on 32 vCPUs (AMD EPYC).", "r²SCAN trial of moments, in VASP, 4 runs (56 atoms): 2,568 to 5,514 s each on 32 vCPUs (AMD EPYC, Intel Xeon).", "r²SCAN relaxation of a slab, from a shake, in VASP (56 atoms): 6,139 s on 32 vCPUs (AMD EPYC).", "a search of a guest's sites on the learned potential PET-MAD (56 atoms): 107 s on 16 vCPUs (Intel Xeon).", "r²SCAN single point of the closed cell, in VASP, 3 runs (56 atoms): 1,421 to 3,356 s each on 32 vCPUs (AMD EPYC).", "r²SCAN single point of a slab, in VASP, 4 runs (56 atoms): 3,327 to 12,092 s each on 32 vCPUs (AMD EPYC, Intel Xeon).", "r²SCAN single point of a partly opened cut, in VASP, 14 runs (56 atoms): 2,079 to 10,158 s each on 32 vCPUs (AMD EPYC, Intel Xeon).", "PBEsol relaxation of the crystal, in VASP (2 atoms): 21 s on 16 vCPUs (AMD EPYC).", "PBEsol single point of the closed cell, in VASP, 2 runs (56 atoms): 2,369 to 3,093 s each on 32 vCPUs (AMD EPYC, Intel Xeon).", "PBEsol single point of a slab, in VASP, 4 runs (56 atoms): 1,531 to 5,261 s each on 32 vCPUs (AMD EPYC, Intel Xeon).", "PBEsol single point of a partly opened cut, in VASP, 2 runs (56 atoms): 1,914 to 2,870 s each on 32 vCPUs (AMD EPYC, Intel Xeon).", "RPBE relaxation of the crystal, in VASP (2 atoms): 35 s on 16 vCPUs (AMD EPYC).", "RPBE single point of the closed cell, in VASP, 2 runs (56 atoms): 1,835 to 2,523 s each on 32 vCPUs (AMD EPYC).", "RPBE single point of a slab, in VASP, 4 runs (56 atoms): 2,106 to 3,479 s each on 32 vCPUs (AMD EPYC).", "RPBE single point of a partly opened cut, in VASP, 2 runs (56 atoms): 2,249 to 2,555 s each on 32 vCPUs (AMD EPYC).", "r²SCAN+rVV10 single point of the closed cell, in VASP, 2 runs (56 atoms): 1,613 to 2,895 s each on 32 vCPUs (AMD EPYC).", "r²SCAN+rVV10 single point of a slab, in VASP, 4 runs (56 atoms): 2,456 to 3,708 s each on 32 vCPUs (AMD EPYC).", "r²SCAN+rVV10 single point of a partly opened cut, in VASP, 2 runs (56 atoms): 2,231 to 2,737 s each on 32 vCPUs (AMD EPYC).", "r²SCAN relaxation of the crystal with its guest, in VASP, 3 runs (56 atoms): 2,800 to 6,428 s each on 32 vCPUs (AMD EPYC, Intel Xeon)."]}